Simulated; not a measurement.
{"title": "Diffusion of F through Pd₂Si, as an interstitial", "series": ["F in silicides, between the sites", "Light impurities in Pd₂Si, between the sites"], "method": "Plane-wave PAW DFT in VASP 6.6.1, in a neutral periodic cell of the ideal crystal, of fixed size, with no spin–orbit coupling. The supercells have no spin, though PBEsol tested the guest's main structures for a moment. The learned potentials PET-OMat-S 1.0 and PET-MAD-S 1.6 proposed structures and shaped the optimiser's steps, and give none of the values. r²SCAN relaxed them with quicker settings: a coarse 2×2×2 k-mesh, a smearing of 0.2 eV, a cutoff of 400 eV, and softer PAW datasets, some with fewer semicore shells. Those also gave the guest's force constants, by central differences with the host held still. Its final energies are single points at 500 eV, with the recommended or harder datasets, on a 5×5×4 mesh in the coarse mesh's density (Harris's energy), extrapolated from a smearing of 0.1 eV to none. For those each structure was given any symmetry that it had within 0.1 Å, and stretched to those datasets' lattice, which was relaxed at 800 eV. r²SCAN+rVV10, PBEsol and RPBE gave single points at those structures on the coarse mesh, stretched to each one's own lattice (for r²SCAN+rVV10 only to first order, by the pressure), and take r²SCAN's correction for the mesh and its force constants. Each relaxed its own gases and elements.", "search": "Between them the potentials found 15 forms and tried 102 paths. r²SCAN's runs on those that could matter numbered 33 for single points, 1 for relaxations and 4 for searches for saddles. Each new saddle that converged was followed down to its ends. Twenty random cases were searched again, harder and from another seed but with the same potentials. They gave no path that was over 0.02 eV (1%) lower. The guest may push out a host atom that stays near, but the crystal has no other defect. In a real film, grain boundaries are often much faster than the lattice.", "definitions": "A migration barrier is the highest saddle of the lowest path found on which the guest can travel without end in those directions, over its lowest form. Directions are on the conventional cell's three axes. The diffusivity is a lone interstitial's, from harmonic transition-state theory for each hop found, summed over the crystal's network of them. It counts only the guest's own vibrations, and leaves out the host's, tunnelling, recrossing, expansion, melting and changes of phase. The theory fails where a barrier is under a few kT, and an error of 0.1 eV is 0.75 decades at 400 °C. The activation energy and D₀ are those of the tangent to ln D against 1/kT. The permeability is the interstitials' steady flux times a film's thickness, with 1 bar of each named gas on one side and no guest on the other. It assumes a dilute solution, surfaces in equilibrium with the gases, and that no compound of the guest forms, so under a reactive gas it's only a coefficient, to be scaled down to the guest's real activity. A relaxation volume is the defect's swelling of the crystal at a fixed shape: the rise in the cell's pressure times its volume, over the bulk modulus for an even scaling of the perfect crystal. A free crystal's can differ much where the crystal is anisotropic or its atoms shift under pressure, and a small one even in sign. The strain energy is roughly what the even swelling would release, and hasn't been taken off.", "known_errors": "We found no sound measurement for this sort of guest and host, so these values are unchecked. In tests, a still finer mesh moved barriers by up to 0.04 eV (3%) in eight cases, harder datasets at 600 eV by up to 0.01 eV (1%) in six, and a self-consistent density by as much in five. The fine mesh's own correction can be 0.2 eV (about 10%), so the path that the coarse one chose may not be quite the lowest. The cell's size wasn't tested. Relaxation volumes come from the coarse mesh, and were up to 12% off for five interstitials, and probably about 20% for copper's vacancy, though one doubtful test gave 50%. A hop that seemed to lie well under the highest had only one single point, which can miss its top.", "host": {"name": "Pd₂Si", "structure": "Fe₂P type", "space_group": "P-62m (189)", "r²SCAN lattice constants, Å": [6.475, 6.475, 3.509], "r²SCAN bulk modulus, under a uniform stretch with no relaxation, GPa": 197, "supercell": "108 sites, about 11 Å or more from their images", "formation energy, eV per atom": {"r²SCAN": -0.69, "r²SCAN+rVV10": -0.7, "PBEsol": -0.76, "RPBE": -0.66}, "r²SCAN mean Bader charges, e": {"Pd": -0.39, "Si": 0.77}}, "traps": "In r²SCAN, the Pd vacancy binds this guest by 0.90 eV. In r²SCAN, the Si vacancy binds this guest by 0.70 eV. That vacancy isn't a plain one: with the guest a host atom leaves its site. Such traps lower the effective diffusivity, but not the steady permeation by interstitials.", "values": {"migration barrier along [0 0 1], eV": {"static": {"r²SCAN": 1.36, "r²SCAN+rVV10": 1.38, "PBEsol": 1.29, "RPBE": 1.33}, "with zero-point energies": {"r²SCAN": 1.36, "r²SCAN+rVV10": 1.38, "PBEsol": 1.29, "RPBE": 1.33}}, "migration barrier in all three dimensions, eV": {"static": {"r²SCAN": 2.04, "r²SCAN+rVV10": 2.09, "PBEsol": 2.05, "RPBE": 1.92}, "with zero-point energies": {"r²SCAN": 2.04, "r²SCAN+rVV10": 2.09, "PBEsol": 2.05, "RPBE": 1.92}}, "agreement": "r²SCAN, r²SCAN+rVV10, PBEsol and RPBE put the lowest static barrier from 1.29 to 1.38 eV, a spread of 7% of r²SCAN's value.", "diffusivity in the fastest direction": {"direction, in r²SCAN at 400 °C": "along [0 0 1]", "log₁₀ D, with D in m²/s": {"100 °C": {"r²SCAN": -24.7, "r²SCAN+rVV10": -25.0, "PBEsol": -23.7, "RPBE": -24.3}, "400 °C": {"r²SCAN": -16.5, "r²SCAN+rVV10": -16.7, "PBEsol": -16.0, "RPBE": -16.3}, "800 °C": {"r²SCAN": -12.7, "r²SCAN+rVV10": -12.8, "PBEsol": -12.4, "RPBE": -12.6}}, "activation energy at 400 °C, eV": {"r²SCAN": 1.36, "r²SCAN+rVV10": 1.38, "PBEsol": 1.29, "RPBE": 1.33}, "log₁₀ D₀ at 400 °C, with D₀ in m²/s": {"r²SCAN": -6.3, "r²SCAN+rVV10": -6.3, "PBEsol": -6.3, "RPBE": -6.3}}, "diffusivity in the slowest direction": {"direction, in r²SCAN at 400 °C": "within the (0 0 1) plane", "log₁₀ D, with D in m²/s": {"100 °C": {"r²SCAN": -34.4, "r²SCAN+rVV10": -35.1, "PBEsol": -34.5, "RPBE": -32.7}, "400 °C": {"r²SCAN": -22.1, "r²SCAN+rVV10": -22.5, "PBEsol": -22.2, "RPBE": -21.2}, "800 °C": {"r²SCAN": -16.4, "r²SCAN+rVV10": -16.6, "PBEsol": -16.4, "RPBE": -15.8}}, "activation energy at 400 °C, eV": {"r²SCAN": 2.04, "r²SCAN+rVV10": 2.09, "PBEsol": 2.05, "RPBE": 1.92}, "log₁₀ D₀ at 400 °C, with D₀ in m²/s": {"r²SCAN": -6.8, "r²SCAN+rVV10": -6.8, "PBEsol": -6.8, "RPBE": -6.8}}, "log₁₀ of the permeability in the fastest direction, in atoms m⁻¹ s⁻¹": {"under F₂": {"100 °C": {"r²SCAN": 17.1, "r²SCAN+rVV10": 16.5, "PBEsol": 9.6, "RPBE": 11.6}, "400 °C": {"r²SCAN": 17.6, "r²SCAN+rVV10": 17.3, "PBEsol": 13.5, "RPBE": 14.5}, "800 °C": {"r²SCAN": 17.9, "r²SCAN+rVV10": 17.7, "PBEsol": 15.3, "RPBE": 16.0}}, "under HF and H₂": {"100 °C": {"r²SCAN": -20.3, "r²SCAN+rVV10": -20.9, "PBEsol": -27.5, "RPBE": -24.1}, "400 °C": {"r²SCAN": -3.3, "r²SCAN+rVV10": -3.6, "PBEsol": -7.3, "RPBE": -5.4}, "800 °C": {"r²SCAN": 4.7, "r²SCAN+rVV10": 4.5, "PBEsol": 2.2, "RPBE": 3.4}}}}, "the lowest form, in r²SCAN": {"form": "The guest lies 1.1 Å from the nearest site, which is one of Si.", "guest's nearest atoms' distances, Å": {"Si": [1.7]}, "guest's Bader charge, e": -0.9, "guest's Bader volume, Å³": 10.0, "quanta of the guest's vibrations, meV": [23, 23, 59], "relaxation volume, Å³": 14.2, "strain energy of the fixed cell, eV": 0.08, "atoms around the guest (x y z from it, Å)": "Si 0.00 0.00 1.70; Pd -0.64 -2.36 -0.71; Pd -1.72 1.73 -0.71; Pd 2.36 0.62 -0.71; Pd -2.43 -0.41 1.20; Pd 1.57 -1.90 1.20; Pd 0.86 2.31 1.20; Si 0.00 0.00 -2.90; Pd -2.31 -0.41 -2.45; Pd 1.51 -1.79 -2.45; Pd 0.80 2.21 -2.45"}, "the highest saddle for travel along [0 0 1], in r²SCAN": {"on a hop in which": "the guest moves 2.19 Å and an atom of Si moves 1.2 Å", "form": "The guest lies 1.24 Å from the nearest site, which is one of Si.", "guest's nearest atoms' distances, Å": {"Si": [1.66]}, "guest's Bader charge, e": -0.91, "guest's Bader volume, Å³": 9.1, "quanta of the guest's vibrations across the path, meV": [44, 67], "relaxation volume, Å³": 17.2, "strain energy of the fixed cell, eV": 0.12, "atoms around the guest (x y z from it, Å)": "Si -1.65 0.19 0.00; Pd 0.35 -2.21 0.00; Pd 1.15 0.78 -1.94; Pd 1.15 0.78 1.94; Pd -0.39 2.50 0.00; Si 2.04 1.98 0.00; Pd 2.91 -0.34 0.00; Pd -1.99 -1.71 -1.64; Pd -1.99 -1.71 1.64; Si 2.07 -1.78 -1.76; Si 2.07 -1.78 1.76; Pd -2.49 1.64 -1.74; Pd -2.49 1.64 1.74"}, "the highest saddle for travel in all three dimensions, in r²SCAN": {"on a hop in which": "the guest moves 3.03 Å, an atom of Pd moves 1.91 Å, an atom of Pd moves 1.91 Å and an atom of Pd moves 1.21 Å", "form": "The guest lies 1.37 Å from the nearest site, which is one of Si.", "guest's nearest atoms' distances, Å": {"Si": [1.67]}, "guest's Bader charge, e": -0.92, "guest's Bader volume, Å³": 9.3, "quanta of the guest's vibrations across the path, meV": [41, 63], "relaxation volume, Å³": 20.0, "strain energy of the fixed cell, eV": 0.16, "atoms around the guest (x y z from it, Å)": "Si -0.84 -1.45 0.00; Pd 0.26 0.45 2.23; Pd 0.26 0.45 -2.23; Pd 1.30 2.25 0.00; Pd 2.00 -1.71 0.00; Pd -2.48 0.88 0.00; Pd 0.10 -2.72 1.78; Pd -2.41 -1.27 1.78; Pd 0.10 -2.72 -1.78; Pd -2.41 -1.27 -1.78; Si 2.59 0.70 1.87; Si -0.69 2.60 1.87; Si 2.59 0.70 -1.87; Si -0.69 2.60 -1.87"}, "path": {"about": "These hops can be repeated without end, with any steps between forms that differ by under 0.35 Å, which are taken to have no barrier and aren't listed. Energies here are r²SCAN's with the quicker settings, which can be 0.1 eV or more off, over form A, which is the lowest. A form with no energy wasn't fully relaxed in DFT, and its shape may be a learned potential's.", "forms": {"A": {"energy, eV": 0.0, "form": "The guest lies 1.1 Å from the nearest site, which is one of Si.", "guest's nearest atoms' distances, Å": {"Si": [1.7]}}}, "hops": [{"from": "A", "to": "A", "top, eV": null, "note": "No saddle was shown to join these forms. The path is a learned potential's or a straight one, which DFT checked only by single points."}, {"from": "A", "to": "A", "in which": "the guest moves 2.19 Å and an atom of Si moves 1.2 Å", "top, eV": 1.37}]}, "run_times": ["a perfect crystal, relaxed in r²SCAN in VASP, 4 runs (1 to 9 atoms): 72 to 520 s each on 32 vCPUs (AMD EPYC, Intel Xeon).", "a perfect crystal, relaxed in PBEsol in VASP, 3 runs (1 to 9 atoms): 35 to 534 s each on 32 vCPUs (AMD EPYC, Intel Xeon).", "a perfect crystal, relaxed in RPBE in VASP, 3 runs (1 to 9 atoms): 33 to 388 s each on 32 vCPUs (AMD EPYC, Intel Xeon).", "a perfect crystal, relaxed in r²SCAN+rVV10 in VASP, 3 runs (1 to 9 atoms): 38 to 1,070 s each on 32 vCPUs (AMD EPYC, Intel Xeon).", "a reference gas, relaxed in r²SCAN in VASP, with its vibrations, 3 runs (2 atoms): 197 to 355 s each on 16 vCPUs (AMD EPYC, Intel Xeon).", "a reference gas, relaxed in PBEsol in VASP, with its vibrations, 3 runs (2 atoms): 142 to 195 s each on 16 vCPUs (AMD EPYC, Intel Xeon).", "a reference gas, relaxed in RPBE in VASP, with its vibrations, 3 runs (2 atoms): 90 to 153 s each on 16 vCPUs (AMD EPYC).", "a reference gas, relaxed in r²SCAN+rVV10 in VASP, with its vibrations, 3 runs (2 atoms): 550 to 829 s each on 16 vCPUs (AMD EPYC).", "single points in r²SCAN and r²SCAN+rVV10 in VASP, with Bader charges by critic2, and r²SCAN's levels on the fine mesh, 4 runs (108 to 109 atoms): 2,068 to 3,811 s each on 32 vCPUs (AMD EPYC, Intel Xeon).", "a PBEsol single point in VASP, on the coarse mesh, 4 runs (108 to 109 atoms): 439 to 723 s each on 16 vCPUs (AMD EPYC).", "a RPBE single point in VASP, on the coarse mesh, 4 runs (108 to 109 atoms): 447 to 663 s each on 16 vCPUs (AMD EPYC).", "a search for forms and paths with the learned potential PET-OMat-S 1.0, which only proposes structures (109 atoms): 1,402 s on 8 vCPUs (AMD EPYC).", "a search for forms and paths with the learned potential PET-MAD-S 1.6, which only proposes structures (109 atoms): 1,504 s on 8 vCPUs (AMD EPYC).", "the choice of the next runs, with any further paths from the learned potential PET-OMat-S 1.0, 8 runs: 1 to 3 s each on 4 vCPUs (AMD EPYC, Intel Xeon).", "a r²SCAN single point in VASP, to screen a proposed structure, 33 runs (109 atoms): 432 to 1,339 s each on 16 vCPUs (AMD EPYC, Intel Xeon).", "a r²SCAN relaxation in VASP, with the guest's force constants (109 atoms): 1,914 s on 32 vCPUs (AMD EPYC).", "a r²SCAN search for a saddle in VASP, with the guest's force constants and a descent to its ends, 3 runs (109 atoms): 4,606 to 7,129 s each on 32 vCPUs (AMD EPYC).", "a r²SCAN search for a saddle in VASP, from an elastic band, with the guest's force constants and a descent to its ends (109 atoms): 12,478 s on 32 vCPUs (Intel Xeon).", "PBEsol single points in VASP, with and without spin, 2 runs (109 atoms): 1,562 to 1,725 s each on 16 vCPUs (AMD EPYC)."]}